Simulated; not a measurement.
{"formula": "Fr2TlInF6", "space_group": "Fm-3m", "property": "Bader charges", "method": {"name": "r²SCAN, with Bader's analysis of the density", "program": "our DFT code", "known_error": "In our tests on over 100 crystals, our DFT code's and VASP's mean charges of an element differed by 0.01 e in the median, and by about 0.3 e at most, in perchlorates, where our DFT code's match a calculation with all the electrons."}, "notes": ["A Bader charge is not an oxidation state: in a salt it's usually smaller, and in an alloy it also counts how the atoms share the space.", "Our own script averages the atoms' charges, and gives any maximum of the density on a bond between two like atoms of a non-metal or metalloid to those atoms.", "The values leave out spin–orbit coupling.", "The remaining notes are on the crystal's structure and ground state.", "Nearly all the compounds of Fr from which the hull is built are copies of like elements' compounds, so a missing competing phase is likelier than usual.", "Without spin–orbit coupling, the gap in r²SCAN of a halide of Tl or Pb is typically about 10% too narrow.", "With spin–orbit coupling a gap in r²SCAN is usually too narrow, so it needn't be nearer the real one than the gap without."], "values": {"mean_charges_e": {"Fr": 0.93, "Tl": 0.88, "In": 2.16, "F": -0.82}, "mean_basin_volumes_Å3": {"Fr": 39.8, "Tl": 27.1, "In": 11.1, "F": 16.3}}, "structure": {"cell": {"a": 9.521}, "sites": [["Fr", "8c", 0.25, 0.25, 0.25], ["Tl", "4a", 0, 0, 0], ["In", "4b", 0.5, 0.5, 0.5], ["F", "24e", 0.2811, 0, 0]], "relaxed_in": "r²SCAN", "starting_structure": "a guess, made by putting other elements into another crystal's structure, with its cell estimated from like compounds, by learned potentials and a fit to DFT's volumes"}, "ground_state": {"method": "r²SCAN", "program": "our DFT code", "energy_above_hull_meV_per_atom": 0, "magnetic_order": "none"}, "run_times": {"this_property": ["Our DFT code, r²SCAN single point with Bader charges (10 atoms, 6×6×6 k-mesh): 14 s on 4 vCPUs (Intel Xeon)."]}}